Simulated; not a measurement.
{"property": "energy of slip along a plane", "host": "CdS", "host_structure": "zinc-blende", "slip": "slip by 1/2[1 1 0] on (0 0 1)", "series": ["The slip by 1/2[1 1 0] on (0 0 1) in zinc-blende crystals", "Slip in zinc-blende CdS"], "definition": "It's the generalised stacking-fault energy: the excess over the perfect crystal, for each unit of area, as the crystal above a plane slips on that below. Its highest value is the unstable fault energy, and isn't a dislocation's Peierls barrier. On the straight path the atoms and the cell relax only along the normal. Its second half mirrors its first. On the free path they also relax sideways, at right angles to the vector. No atom relaxes along the vector, and the plane keeps its smallest cell, so a lower route may exist. Where the plane has unlike gaps between its layers of atoms, the curve is for one of them, which the structure shows.", "method": "r²SCAN, with plane waves and PAW, in a leaning periodic cell of 14 atoms with no vacuum, and one slip plane in its 21 Å. The learned potential PET-MAD mapped 165 shifts, up to 1.4 Å to either side of the straight path. Its lowest route gave the free path's starts. The plane waves faded out smoothly about a cutoff of 390 eV, with Gaussian smearing of 0.05 eV, and energies are taken to zero width. It was relaxed on 7×7×1 (generalised) k-points, and its energy is on 11×11×1 (generalised). The DFT code's search for lower electronic states ran on each final structure, and included magnetic ones. HSE06, PBEsol and LDA repeated the highest points as single points on r²SCAN's structures, at 300, 300 and 300 eV. The structures were scaled by 0.991 for PBEsol and 0.980 for LDA, which brings the pure host to that functional's own volume. HSE06 took the coarser mesh, and its energies add r²SCAN's change from that to the finer one. There is no spin–orbit coupling, and no vibration or temperature. Neighbours are listed out to 3.10 Å, or to 1.22 times the nearest one's distance if that is more.", "known_errors": "The energy of slip hasn't been checked against measurements. Cells half as long again moved six curves' tops by 0.3% on average. A search on a wider grid, with about four times the points, found no lower unbroken path for any of 20 curves drawn at random.", "geometry_r2SCAN": {"vector_in_the_printed_cells_ang": [0.0, 4.156, 0.0], "its_length_ang": 4.156, "gap_between_the_atomic_planes_ang": 1.469}, "straight_path": {"highest_energy_mJ_per_m2": {"r2SCAN": 1232, "HSE06": 1315, "PBEsol": 1193, "LDA": 1245}, "agreement": "The methods agree on the sign. They span 122, or 10% of their mean size.", "its_share_of_the_vector": 0.5, "steepest_slope_r2SCAN_GPa": 10.49, "curve_r2SCAN": {"share_of_the_vector": [0.062, 0.125, 0.188, 0.25, 0.312, 0.375, 0.438, 0.5], "energy_mJ_per_m2": [23.4, 96.1, 223, 411, 656, 925, 1146, 1232], "restoring_stress_GPa": [1.82, 3.81, 6.04, 8.42, 10.24, 10.0, 6.39, 0.0], "expansion_along_the_normal_ang": [-0.01, -0.03, -0.05, -0.07, -0.07, -0.04, 0.0, 0.02], "gap_on_the_mesh_eV": [1.93, 1.9, 1.84, 1.71, 1.5, 1.26, 1.02, 0.91], "shortest_distance_across_the_plane_ang": ["S–Cd 2.55", "S–Cd 2.57", "S–Cd 2.60", "S–Cd 2.66", "S–Cd 2.75", "S–Cd 2.88", "S–Cd 3.04", "S–Cd 3.21"]}, "at_the_highest_point_r2SCAN": {"on_the_coarser_mesh_mJ_per_m2": 1233, "nearest_inequivalent_atoms": [{"element": "S", "height_ang": -3.69, "neighbours_ang": "4 Cd at 2.544", "bader_charge_e": -0.93}, {"element": "Cd", "height_ang": -2.21, "neighbours_ang": "2 S at 2.546, 2 S at 2.606", "bader_charge_e": 0.9}, {"element": "S", "height_ang": -0.64, "neighbours_ang": "2 Cd at 2.606", "bader_charge_e": -1.0}, {"element": "Cd", "height_ang": 0.64, "neighbours_ang": "2 S at 2.607", "bader_charge_e": 0.99}, {"element": "S", "height_ang": 2.22, "neighbours_ang": "2 Cd at 2.548, 2 Cd at 2.607", "bader_charge_e": -0.88}, {"element": "Cd", "height_ang": 3.69, "neighbours_ang": "4 S at 2.546", "bader_charge_e": 0.92}], "cell_ang": [[4.156, 0.0, 0.0], [0.0, 4.156, 0.0], [-2.078, 0.0, 20.596]], "atoms_ang": ["Cd 2.078 2.078 0.723", "S 2.078 0.000 2.190", "Cd 0.000 0.000 3.663", "S 0.000 2.078 5.126", "Cd 2.078 2.078 6.596", "S 2.078 0.000 8.169", "Cd 0.000 2.078 9.453", "S 0.000 0.000 11.027", "Cd 2.078 0.000 12.502", "S 2.078 2.078 13.971", "Cd 0.000 2.078 15.442", "S 0.000 0.000 16.909", "Cd 2.078 0.000 18.381", "S 2.078 2.078 19.848"]}}, "free_path": {"highest_energy_mJ_per_m2": {"r2SCAN": 1167, "HSE06": 1228, "PBEsol": 1144, "LDA": 1210}, "agreement": "The methods agree on the sign. They span 84, or 7% of their mean size.", "its_share_of_the_vector": 0.5, "curve_r2SCAN": {"share_of_the_vector": [0.062, 0.125, 0.188, 0.25, 0.312, 0.375, 0.438, 0.5, 0.562, 0.625, 0.688, 0.75, 0.812, 0.875, 0.938], "energy_mJ_per_m2": [23.1, 95.9, 223, 411, 656, 925, 1114, 1167, 1114, 925, 656, 411, 223, 95.9, 23.1], "restoring_stress_GPa": [1.83, 3.81, 6.04, 8.41, 10.24, 9.98, 4.24, 0.0, -4.24, -9.99, -10.24, -8.41, -6.04, -3.81, -1.83], "expansion_along_the_normal_ang": [-0.01, -0.03, -0.05, -0.07, -0.07, -0.04, 0.13, 0.18, 0.13, -0.04, -0.07, -0.07, -0.05, -0.03, -0.01], "move_to_the_side_ang": [0.0, 0.0, 0.0, 0.0, 0.0, -0.01, -0.34, -0.44, -0.34, -0.01, 0.0, 0.0, 0.0, 0.0, 0.0], "gap_on_the_mesh_eV": [2.05, 1.98, 1.88, 1.71, 1.49, 1.25, 1.12, 1.03, 1.12, 1.25, 1.49, 1.71, 1.88, 1.98, 2.05], "shortest_distance_across_the_plane_ang": ["S–Cd 2.55", "S–Cd 2.57", "S–Cd 2.60", "S–Cd 2.66", "S–Cd 2.75", "S–Cd 2.86", "S–Cd 2.69", "S–Cd 2.82", "S–Cd 2.69", "S–Cd 2.86", "S–Cd 2.75", "S–Cd 2.66", "S–Cd 2.60", "S–Cd 2.57", "S–Cd 2.55"]}, "at_the_highest_point_r2SCAN": {"on_the_coarser_mesh_mJ_per_m2": 1170, "nearest_inequivalent_atoms": [{"element": "S", "height_ang": -3.78, "neighbours_ang": "1 Cd at 2.536, 3 Cd at 2.544", "bader_charge_e": -0.93}, {"element": "Cd", "height_ang": -2.32, "neighbours_ang": "1 S at 2.536, 1 S at 2.546, 2 S at 2.619", "bader_charge_e": 0.92}, {"element": "S", "height_ang": -0.73, "neighbours_ang": "2 Cd at 2.619, 2 Cd at 2.818", "bader_charge_e": -0.99}, {"element": "Cd", "height_ang": 0.73, "neighbours_ang": "2 S at 2.630, 2 S at 2.818", "bader_charge_e": 0.97}, {"element": "S", "height_ang": 2.26, "neighbours_ang": "2 Cd at 2.557, 2 Cd at 2.630", "bader_charge_e": -0.91}, {"element": "Cd", "height_ang": 3.75, "neighbours_ang": "2 S at 2.545, 2 S at 2.557", "bader_charge_e": 0.92}], "cell_ang": [[4.156, 0.0, 0.0], [0.0, 4.156, 0.0], [-1.64, 0.0, 20.755]], "atoms_ang": ["Cd 1.787 2.078 0.626", "S 1.785 0.000 2.096", "Cd -0.294 0.000 3.566", "S -0.285 2.078 5.032", "Cd 1.799 2.078 6.494", "S 1.857 0.000 8.087", "Cd 0.632 2.078 9.544", "S 0.132 0.000 11.077", "Cd 2.208 0.000 12.567", "S 2.225 2.078 14.035", "Cd 0.147 2.078 15.504", "S 0.146 0.000 16.973", "Cd 2.224 0.000 18.443", "S 2.224 2.078 19.912"]}}, "perfect_crystal_r2SCAN": {"space_group": "F-43m (216)", "unstrained_cell_to_which_the_indices_refer": {"a_ang": 5.878, "b_ang": 5.878, "c_ang": 5.878, "alpha": 90.0, "beta": 90.0, "gamma": 90.0}, "bulk_modulus_at_fixed_shape_and_sites_GPa": 61, "unstrained_gap_eV": 1.55, "atoms": [{"element": "Cd", "neighbours_ang": "4 S at 2.545", "bader_charge_e": 0.94}, {"element": "S", "neighbours_ang": "4 Cd at 2.545", "bader_charge_e": -0.94}]}, "run_times": ["r²SCAN relaxation of the perfect crystal, in the DFT code (2 atoms): 7 s on 8 vCPUs (AMD EPYC).", "a search of paths of slip on the learned potential PET-MAD (8 atoms): 25 s on 16 vCPUs (AMD EPYC).", "r²SCAN single points of the perfect crystal, in the DFT code (14 atoms): 59 s on 8 vCPUs (Intel Xeon).", "r²SCAN relaxations and single points along a slip, in the DFT code, 3 runs (14 atoms): 161 to 1,098 s each on 16 vCPUs (AMD EPYC, Intel Xeon).", "HSE06 single points on r²SCAN's structures, in the DFT code (14 atoms): 328 s on 16 vCPUs (AMD EPYC).", "PBEsol search for the perfect crystal's volume, in the DFT code (2 atoms): 15 s on 8 vCPUs (Intel Xeon).", "PBEsol single points on r²SCAN's structures, in the DFT code (14 atoms): 44 s on 16 vCPUs (AMD EPYC).", "LDA search for the perfect crystal's volume, in the DFT code (2 atoms): 14 s on 8 vCPUs (Intel Xeon).", "LDA single points on r²SCAN's structures, in the DFT code (14 atoms): 94 s on 16 vCPUs (Intel Xeon)."]}